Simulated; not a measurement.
{"formula": "K5CaTaP4", "space_group": "Cc", "property": "band gap", "method": {"name": "HSE06, without phonons or spin–orbit coupling, but for the values that name the coupling", "program": "dft", "known_error": "In our tests on 150 semiconductors to which it gave 1 to 4 eV, HSE06 missed the measured gap by 0.3 eV on average, and was up to about 1 eV too narrow in ionic ones."}, "notes": ["HSE06's band edges were sought on its k-mesh, at points where the ground state's bands lie at or near their edges, and where its own levels pointed to a narrower gap. So a place that symmetry doesn't fix is usually taken from those bands, and is only rough.", "The change that spin–orbit coupling makes to the gap is from HSE06 made self-consistent with it.", "Coordinates of k are in the reciprocal axes of the conventional cell."], "values": {"band_gap_eV": 2.05, "gap_type": "indirect", "valence_top_at": "near k = (0.26, 0.02, −0.51)", "conduction_bottom_at": "zone-boundary point k = (0, 1, 0)", "least_direct_gap_eV": 2.16, "least_direct_gap_at": "zone-boundary point k = (0, 1, 0)", "band_gap_with_spin_orbit_eV": 2.04, "least_direct_gap_with_spin_orbit_eV": 2.15}, "structure": {"cell": {"a": 10.007, "b": 17.415, "c": 7.503, "beta": 94.18}, "sites": [["K", "4a", 0, 0.0284, 0], ["K", "4a", 0.0062, 0.3612, 0.3111], ["K", "4a", 0.231, 0.4287, 0.7615], ["K", "4a", 0.2924, 0.068, 0.3425], ["K", "4a", 0.2972, 0.2643, 0.4978], ["Ca", "4a", 0.1997, 0.2353, 0.0059], ["Ta", "4a", 0.0035, 0.1717, 0.6047], ["P", "4a", -0.0017, 0.3004, 0.7164], ["P", "4a", 0.0241, 0.1738, 0.2885], ["P", "4a", 0.1965, 0.109, 0.745], ["P", "4a", 0.2971, 0.3897, 0.1695]], "relaxed_in": "r²SCAN+rVV10", "starting_structure": "a guess, made by putting other elements into another crystal's structure, and relaxing or resizing it with learned potentials"}, "ground_state": {"method": "r²SCAN+rVV10", "program": "dft", "energy_above_hull_meV_per_atom": 0, "band_gap_eV": 1.55, "band_gap_with_spin_orbit_eV": 1.54, "magnetic_order": "none"}, "run_times": {"this_property": ["HSE06 single point with band energies (22 atoms, 3×3×3 k-mesh, bands at 6 k-points): 66 s on 32 vCPUs (Intel Xeon).", "HSE06 single point with band energies (22 atoms, 6 k-points, bands at 2 k-points): 35 s on 16 vCPUs (Intel Xeon).", "HSE06+SOC single point with band energies (22 atoms, 6 k-points, bands at 2 k-points): 3.8 min on 32 vCPUs (Intel Xeon).", "Together these used 2.8 vCPU-hours."]}}